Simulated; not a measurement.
{"series": "The cleavage of LiNbO3-type crystals on (0 1 -1 1)", "what_changes": "the crystal", "about": "These values are gathered from the members' own records, and the series may have further members that aren't given here. A pair of members is compared in the methods that have both. The methods disagree on it if two put it in opposite orders, each by more than any stated margin, and it's otherwise too close to tell if one is within that margin. Signs are counted likewise. A percentage is null where the mean size is within the margin. Agreement between methods doesn't show that they're right.", "quantities": [{"quantity": "the lowest relaxed work of separation, in J/m²", "methods_and_checks": ["The work of separation is the energy to part the crystal at a cut, per unit area, and so is the sum of the two new faces' energies. The rigid one moves the two sides apart with no atom relaxed, and the traction is its slope with the opening. r²SCAN relaxed a member in VASP 6.6.1 (a patched build), and any other functional is a single point on its structures, strained to its own lattice but for HSE06 and r²SCAN+rVV10. On the cases calculated so far, the main method missed its check against published measurements, most of them taken from abstracts or at second hand: Griffith's toughness was off by 31% (0.18 MPa√m) at the median of 37 measured planes of brittle crystals, and too low in 25, and the order was right in 92% of the pairs whose measurements differ by over 30%. The plane of lowest toughness was one that is seen to cleave most readily in 36 of 47 crystals."], "members": [{"member": "LiNbO3", "note": "No wider cell was searched. A trial of moments didn't converge, so a lower magnetic state may have been missed. One of the structures that were tried didn't converge, or ran out of time, so a lower one may have been missed. The clean slab's relaxation reaches its held middle, whose bonds changed by up to 5.3% and whose forces reach 2.1 eV/Å. So a thicker slab may give a lower work. The cut's two faces differ, and charge or a field can pass between them through so thin a slab. The work may then depend on its thickness. ", "r2SCAN": 2.16, "PBEsol": 1.991, "r2SCAN+rVV10": 2.57, "HSE06": 1.853}, {"member": "LiTaO3", "note": "No wider cell was searched. From either of two starts, a single point for r²SCAN+rVV10's value kept under half the moments of the state that it repeats, so it may be another magnetic state's. One of the structures that were tried didn't converge, or ran out of time, so a lower one may have been missed. The clean slab's relaxation reaches its held middle, whose bonds changed by up to 20.5% and whose forces reach 2.5 eV/Å. So a thicker slab may give a lower work. Atoms over 2 Å below the clean slab's faces moved by up to 1.1 Å, which in a metastable crystal may begin another phase. Part of the gain would then be the crystal's, and grow with the slab's thickness. The cut's two faces differ, and charge or a field can pass between them through so thin a slab. The work may then depend on its thickness. The rigid cut has no gap, as is usual for a polar cut, whose work may be much lower with a stepped cut in a larger cell than was searched.", "r2SCAN": 2.59, "PBEsol": 2.39, "r2SCAN+rVV10": 3.02, "HSE06": 2.26}], "agreement": {"margin": 0.03, "all methods": {"on_each_member's_sign": {"agree": 2, "disagree": 0}, "on_each_pair's_order": {"agree": 1, "disagree": 0}}, "PBEsol against r2SCAN": {"on_each_member's_sign": {"agree": 2, "disagree": 0}, "on_each_pair's_order": {"agree": 1, "disagree": 0}, "mean_difference": -0.184, "mean_absolute_difference_as_percent_of_the_mean_size": 7.8, "mean_absolute_difference_in_changes_between_members_as_percent_of_their_mean_size": 7.2}, "r2SCAN+rVV10 against r2SCAN": {"on_each_member's_sign": {"agree": 2, "disagree": 0}, "on_each_pair's_order": {"agree": 1, "disagree": 0}, "mean_difference": 0.42, "mean_absolute_difference_as_percent_of_the_mean_size": 17.7, "mean_absolute_difference_in_changes_between_members_as_percent_of_their_mean_size": 4.7}, "HSE06 against r2SCAN": {"on_each_member's_sign": {"agree": 2, "disagree": 0}, "on_each_pair's_order": {"agree": 1, "disagree": 0}, "mean_difference": -0.319, "mean_absolute_difference_as_percent_of_the_mean_size": 13.4, "mean_absolute_difference_in_changes_between_members_as_percent_of_their_mean_size": 5.3}}}, {"quantity": "the rigid work of separation, in J/m²", "methods_and_checks": ["The work of separation is the energy to part the crystal at a cut, per unit area, and so is the sum of the two new faces' energies. The rigid one moves the two sides apart with no atom relaxed, and the traction is its slope with the opening. r²SCAN relaxed a member in VASP 6.6.1 (a patched build), and any other functional is a single point on its structures, strained to its own lattice but for HSE06 and r²SCAN+rVV10. On the cases calculated so far, the main method missed its check against published measurements, most of them taken from abstracts or at second hand: Griffith's toughness was off by 31% (0.18 MPa√m) at the median of 37 measured planes of brittle crystals, and too low in 25, and the order was right in 92% of the pairs whose measurements differ by over 30%. The plane of lowest toughness was one that is seen to cleave most readily in 36 of 47 crystals."], "members": [{"member": "LiNbO3", "note": "No wider cell was searched. A trial of moments didn't converge, so a lower magnetic state may have been missed. One of the structures that were tried didn't converge, or ran out of time, so a lower one may have been missed. The clean slab's relaxation reaches its held middle, whose bonds changed by up to 5.3% and whose forces reach 2.1 eV/Å. So a thicker slab may give a lower work. The cut's two faces differ, and charge or a field can pass between them through so thin a slab. The work may then depend on its thickness. ", "r2SCAN": 4.31, "PBEsol": 4.07, "r2SCAN+rVV10": 4.68}, {"member": "LiTaO3", "note": "No wider cell was searched. From either of two starts, a single point for r²SCAN+rVV10's value kept under half the moments of the state that it repeats, so it may be another magnetic state's. One of the structures that were tried didn't converge, or ran out of time, so a lower one may have been missed. The clean slab's relaxation reaches its held middle, whose bonds changed by up to 20.5% and whose forces reach 2.5 eV/Å. So a thicker slab may give a lower work. Atoms over 2 Å below the clean slab's faces moved by up to 1.1 Å, which in a metastable crystal may begin another phase. Part of the gain would then be the crystal's, and grow with the slab's thickness. The cut's two faces differ, and charge or a field can pass between them through so thin a slab. The work may then depend on its thickness. The rigid cut has no gap, as is usual for a polar cut, whose work may be much lower with a stepped cut in a larger cell than was searched.", "r2SCAN": 4.98, "PBEsol": 4.68, "r2SCAN+rVV10": 5.38}], "agreement": {"margin": 0.03, "all methods": {"on_each_member's_sign": {"agree": 2, "disagree": 0}, "on_each_pair's_order": {"agree": 1, "disagree": 0}}, "PBEsol against r2SCAN": {"on_each_member's_sign": {"agree": 2, "disagree": 0}, "on_each_pair's_order": {"agree": 1, "disagree": 0}, "mean_difference": -0.27, "mean_absolute_difference_as_percent_of_the_mean_size": 5.8, "mean_absolute_difference_in_changes_between_members_as_percent_of_their_mean_size": 9.0}, "r2SCAN+rVV10 against r2SCAN": {"on_each_member's_sign": {"agree": 2, "disagree": 0}, "on_each_pair's_order": {"agree": 1, "disagree": 0}, "mean_difference": 0.385, "mean_absolute_difference_as_percent_of_the_mean_size": 8.3, "mean_absolute_difference_in_changes_between_members_as_percent_of_their_mean_size": 4.5}}}, {"quantity": "the peak of the rigid traction, in GPa", "methods_and_checks": ["The work of separation is the energy to part the crystal at a cut, per unit area, and so is the sum of the two new faces' energies. The rigid one moves the two sides apart with no atom relaxed, and the traction is its slope with the opening. r²SCAN relaxed a member in VASP 6.6.1 (a patched build), and any other functional is a single point on its structures, strained to its own lattice but for HSE06 and r²SCAN+rVV10. On the cases calculated so far, the main method missed its check against published measurements, most of them taken from abstracts or at second hand: Griffith's toughness was off by 31% (0.18 MPa√m) at the median of 37 measured planes of brittle crystals, and too low in 25, and the order was right in 92% of the pairs whose measurements differ by over 30%. The plane of lowest toughness was one that is seen to cleave most readily in 36 of 47 crystals."], "members": [{"member": "LiNbO3", "note": "No wider cell was searched. A trial of moments didn't converge, so a lower magnetic state may have been missed. One of the structures that were tried didn't converge, or ran out of time, so a lower one may have been missed. The clean slab's relaxation reaches its held middle, whose bonds changed by up to 5.3% and whose forces reach 2.1 eV/Å. So a thicker slab may give a lower work. The cut's two faces differ, and charge or a field can pass between them through so thin a slab. The work may then depend on its thickness. ", "r2SCAN": 28.9, "PBEsol": 27.9, "r2SCAN+rVV10": 30.1}, {"member": "LiTaO3", "note": "No wider cell was searched. From either of two starts, a single point for r²SCAN+rVV10's value kept under half the moments of the state that it repeats, so it may be another magnetic state's. One of the structures that were tried didn't converge, or ran out of time, so a lower one may have been missed. The clean slab's relaxation reaches its held middle, whose bonds changed by up to 20.5% and whose forces reach 2.5 eV/Å. So a thicker slab may give a lower work. Atoms over 2 Å below the clean slab's faces moved by up to 1.1 Å, which in a metastable crystal may begin another phase. Part of the gain would then be the crystal's, and grow with the slab's thickness. The cut's two faces differ, and charge or a field can pass between them through so thin a slab. The work may then depend on its thickness. The rigid cut has no gap, as is usual for a polar cut, whose work may be much lower with a stepped cut in a larger cell than was searched.", "r2SCAN": 33.2, "PBEsol": 31.8, "r2SCAN+rVV10": 34.5}], "agreement": {"margin": 0.3, "all methods": {"on_each_member's_sign": {"agree": 2, "disagree": 0}, "on_each_pair's_order": {"agree": 1, "disagree": 0}}, "PBEsol against r2SCAN": {"on_each_member's_sign": {"agree": 2, "disagree": 0}, "on_each_pair's_order": {"agree": 1, "disagree": 0}, "mean_difference": -1.2, "mean_absolute_difference_as_percent_of_the_mean_size": 3.9, "mean_absolute_difference_in_changes_between_members_as_percent_of_their_mean_size": 9.3}, "r2SCAN+rVV10 against r2SCAN": {"on_each_member's_sign": {"agree": 2, "disagree": 0}, "on_each_pair's_order": {"agree": 1, "disagree": 0}, "mean_difference": 1.25, "mean_absolute_difference_as_percent_of_the_mean_size": 4.0, "mean_absolute_difference_in_changes_between_members_as_percent_of_their_mean_size": 2.3}}}, {"quantity": "Griffith's toughness at its least, in MPa√m", "methods_and_checks": ["The work of separation is the energy to part the crystal at a cut, per unit area, and so is the sum of the two new faces' energies. The rigid one moves the two sides apart with no atom relaxed, and the traction is its slope with the opening. r²SCAN relaxed a member in VASP 6.6.1 (a patched build), and any other functional is a single point on its structures, strained to its own lattice but for HSE06 and r²SCAN+rVV10. On the cases calculated so far, the main method missed its check against published measurements, most of them taken from abstracts or at second hand: Griffith's toughness was off by 31% (0.18 MPa√m) at the median of 37 measured planes of brittle crystals, and too low in 25, and the order was right in 92% of the pairs whose measurements differ by over 30%. The plane of lowest toughness was one that is seen to cleave most readily in 36 of 47 crystals."], "members": [{"member": "LiNbO3", "note": "No wider cell was searched. A trial of moments didn't converge, so a lower magnetic state may have been missed. One of the structures that were tried didn't converge, or ran out of time, so a lower one may have been missed. The clean slab's relaxation reaches its held middle, whose bonds changed by up to 5.3% and whose forces reach 2.1 eV/Å. So a thicker slab may give a lower work. The cut's two faces differ, and charge or a field can pass between them through so thin a slab. The work may then depend on its thickness. ", "r2SCAN": 0.62}, {"member": "LiTaO3", "note": "No wider cell was searched. From either of two starts, a single point for r²SCAN+rVV10's value kept under half the moments of the state that it repeats, so it may be another magnetic state's. One of the structures that were tried didn't converge, or ran out of time, so a lower one may have been missed. The clean slab's relaxation reaches its held middle, whose bonds changed by up to 20.5% and whose forces reach 2.5 eV/Å. So a thicker slab may give a lower work. Atoms over 2 Å below the clean slab's faces moved by up to 1.1 Å, which in a metastable crystal may begin another phase. Part of the gain would then be the crystal's, and grow with the slab's thickness. The cut's two faces differ, and charge or a field can pass between them through so thin a slab. The work may then depend on its thickness. The rigid cut has no gap, as is usual for a polar cut, whose work may be much lower with a stepped cut in a larger cell than was searched.", "r2SCAN": 0.79}]}]}